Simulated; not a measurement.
{"formula": "BaTi8S16", "space_group": "P-3m1", "property": "plasma frequency and Fermi velocity", "method": {"name": "r²SCAN+rVV10", "program": "The DFT code and BoltzTraP2 26.3.1", "known_error": "In our tests on 28 metals, its plasma frequencies missed the measured ones by 13% in the median and were mostly too high, most of all in the magnets Fe and FeSn, at 1.7 and 2.6 times the measured."}, "notes": ["BoltzTraP2 interpolated the bands from 352 irreducible k-points. The sums over the Fermi surface are at 300 K, without spin–orbit coupling. The plasma frequency is Drude's, unscreened. All electrons are taken to have one mean free path λ, which isn't calculated. Correlations that make electrons heavier are left out."], "caution": "Some of these results are doubtful; see the notes after them.", "values": {"plasma_frequency_eV": 2.03, "rms_fermi_velocity_1e5_m_per_s": 2.76, "resistivity_times_mean_free_path_1e-16_ohm_m2": 34.4, "lowest_plasma_frequency_eV": 0.17, "highest_plasma_frequency_eV": 2.49, "resistivity_times_mean_free_path_along_best_axis_1e-16_ohm_m2": 23.0, "resistivity_times_mean_free_path_along_worst_axis_1e-16_ohm_m2": null}, "structure": {"cell": {"a": 6.827, "c": 13.411}, "sites": [["Ba", "1a", 0, 0, 0], ["Ti", "2c", 0, 0, 0.2898], ["Ti", "6i", 0.4983, 0.5017, 0.2877], ["S", "2d", "1/3", "2/3", 0.1788], ["S", "2d", "1/3", "2/3", 0.6102], ["S", "6i", 0.1669, 0.8331, 0.3919], ["S", "6i", 0.1675, 0.8325, 0.82]], "relaxed_in": "r²SCAN+rVV10", "starting_structure": "a guess, made by putting other elements into another crystal's structure, and relaxing or resizing it with learned potentials"}, "ground_state": {"method": "r²SCAN+rVV10", "program": "dft", "energy_above_hull_meV_per_atom": 4, "magnetic_order": "none"}, "notes_on_the_results": {"notes": ["The plasma frequency is 2.49 eV in the ab plane and 0.17 along c, with a root mean square of 2.03. On their own k-mesh, these sums have 0.45 states per eV and atom at the Fermi level.", "The resistivity times λ is 23.0 × 10⁻¹⁶ Ω m² in the ab plane and 4100 along c, with a harmonic mean of 34.4. A product of over 999 isn't given as a value, since it is only rough, and the k-mesh's noise can make it far too low.", "A plasma frequency under 0.2 eV may be mostly the k-mesh's noise."]}, "run_times": {"this_property": ["r²SCAN+rVV10 single point with band energies, 7 runs (25 atoms, 108 k-points): from 15 s (bands at 28 k-points) to 2.5 min (bands at 320 k-points) on 16 vCPUs (AMD EPYC), summing to 6.0 min.", "BoltzTraP2, band interpolation and Boltzmann transport, 4 runs (25 atoms, 10 bands): from 3 s (28 irreducible k-points) to 4 s (352 irreducible k-points) on 4 vCPUs (AMD EPYC), summing to 13 s.", "Together these used 96 vCPU-minutes."]}}